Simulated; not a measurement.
{"formula": "BaLaPt2Sb2", "space_group": "P-3m1", "property": "orbital make-up of the electronic states", "method": {"name": "r²SCAN+rVV10, with Löwdin's projections of the states", "program": "our DFT code", "known_error": "In our tests on 61 crystals, our DFT code and VASP agreed within 0.05 eV on a centre and 1 point on a share nine times in ten, but another choice of orbitals often changes a share by 10 to 60% of itself, and typically moves a centre by 0.1 eV, or by 0.3 for an early metal's d and 0.7 for a metal's p."}, "notes": ["Our DFT code projects the states on free atoms' orbitals, made orthogonal by Löwdin's method, and our own script averages over energy, so counts and shares are approximate.", "A shell's centre is the mean energy of the middle 80% of its filled states, over all its element's atoms, and its marks are the means around their 10% and 90% points. Its count includes its share of the bonds, so a formally empty shell has one too.", "Energies are from the Fermi level, and states are counted down to −12 eV, or −17 for Ba 5p, La 5d, Sb 5s and Sb 5p. A shell may have gaps between its marks, so its centre is a mean and needn't be a level. Weight in a distant band can pull a mark far out, and the centre too.", "Densities of states are of both spins, and are converged to about 5%, except beside narrow peaks and in dips. Those at the Fermi level are averaged over about 0.1 eV, so beside a steep edge they take in its tail.", "The rest of the states lies in shells that aren't named, such as most elements' outer s, or in no orbital, as between the atoms. Most metals' empty p shells aren't projected on, so their neighbours' counts and shares take in part of that weight.", "The empty d shell of Ba is projected on for the shares, and not for the counts.", "The d shells of Ba and La are wide enough to take in part of the neighbours' states, so their weight in the filled states and at the Fermi level can be too high.", "The f shell of La is empty in the free atom, so its count is mixed in from other states, and its weight in the filled states and at the Fermi level depends much on the projection.", "These states are calculated without spin–orbit coupling, which would split Ba 5p, Pt 5d and Sb 5p."], "structure": {"cell": {"a": 4.551, "c": 9.153}, "sites": [["Ba", "1a", 0, 0, 0], ["La", "1b", 0, 0, 0.5], ["Pt", "2d", "1/3", "2/3", 0.2864], ["Sb", "2d", "1/3", "2/3", 0.7419]], "relaxed_in": "r²SCAN+rVV10", "starting_structure": "a guess, made by putting other elements into another crystal's structure, and relaxing or resizing it with learned potentials"}, "values": {"filled_shells": {"Ba 5p": {"electrons_per_atom": 6.0, "centre_eV": -13.42, "lower_mark_eV": -13.6, "upper_mark_eV": -12.8}, "La 5d": {"electrons_per_atom": 1.9, "centre_eV": -2.63, "lower_mark_eV": null, "upper_mark_eV": -0.4}, "La 4f": {"electrons_per_atom": 0.2, "centre_eV": -1.69, "lower_mark_eV": -4.2, "upper_mark_eV": -0.3}, "Pt 5d": {"electrons_per_atom": 9.2, "centre_eV": -2.91, "lower_mark_eV": -4.4, "upper_mark_eV": -1.4}, "Sb 5s": {"electrons_per_atom": 1.6, "centre_eV": -9.46, "lower_mark_eV": -10.1, "upper_mark_eV": -5.0}, "Sb 5p": {"electrons_per_atom": 3.9, "centre_eV": -2.67, "lower_mark_eV": -5.1, "upper_mark_eV": -0.4}}, "states_at_the_fermi_level_per_eV_per_atom": 0.26, "mean_states_per_eV_per_atom_in_ranges_from_the_fermi_level": {"−1.5 to 0 eV": 0.71, "−0.3 to 0 eV": 0.53, "0 to 0.3 eV": 0.23, "0 to 1.5 eV": 0.37}, "shares_at_the_fermi_level_percent": {"Sb 5p": 38, "Pt 5d": 25, "La 5d": 16, "Ba 5d": 7, "La 4f": 3, "Sb 5s": 2, "the rest": 8}, "states_at_the_fermi_level_per_eV_per_atom_of_its_element": {"Ba 5d": 0.11, "La 5d": 0.24, "La 4f": 0.048, "Pt 5d": 0.2, "Sb 5s": 0.014, "Sb 5p": 0.3}}, "ground_state": {"method": "r²SCAN+rVV10", "program": "our DFT code", "energy_above_hull_meV_per_atom": 0, "magnetic_order": "none"}, "notes_on_the_results": {"notes": ["Part of La 5d lies far down, among the s bands, which pull its lower mark down to −7.3 eV, so that isn't given as a value.", "Within 1.5 eV of the Fermi level the density of states, per eV and atom and averaged over about 0.1 eV, is highest (1.25) at −0.40 eV. It stays above half of that from −0.78 to −0.18 eV. Within 1.5 eV of the Fermi level it is lowest (0.22) at +0.25 eV.", "The remaining notes are on the crystal's structure and ground state.", "Spin–orbit coupling takes the ground state's density of states at the Fermi level from 0.26 to 0.35 per eV per atom."]}, "run_times": {"this_property": ["Our DFT code, r²SCAN+rVV10 single point with density of states, 2 runs (6 atoms, 324 k-points, 2,023-point k-mesh for the density of states): 15 to 18 s each on 16 vCPUs (AMD EPYC).", "Of these, the runs added for the analysis of the shells (methods run: r²SCAN+rVV10) used 4.0 vCPU-minutes.", "Of these, the runs added for the analysis of the Fermi level (methods run: r²SCAN+rVV10) used 4.8 vCPU-minutes.", "A calculation may also rest on runs that weren't added for it."]}}